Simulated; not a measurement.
{"formula": "Fr2SbF8", "space_group": "C2/m", "property": "Bader charges", "method": {"name": "r²SCAN, with Bader's analysis of the density", "program": "our DFT code", "known_error": "In our tests on over 100 crystals, our DFT code's and VASP's mean charges of an element differed by 0.01 e in the median, and by about 0.3 e at most, in perchlorates, where our DFT code's match a calculation with all the electrons."}, "notes": ["Sites are numbered by element in the order of the structure's list, and are given only where an element's atoms differ by 0.05 e or more.", "A Bader charge is not an oxidation state: in a salt it's usually smaller, and in an alloy it also counts how the atoms share the space.", "Our own script averages the atoms' charges, and gives any maximum of the density on a bond between two like atoms of a non-metal or metalloid to those atoms.", "The values leave out spin–orbit coupling.", "The remaining notes are on the crystal's structure and ground state.", "Nearly all the compounds of Fr from which the hull is built are copies of like elements' compounds, so a missing competing phase is likelier than usual.", "Where the moments lie on non-metals, the gap in r²SCAN can be far narrower than a hybrid functional's.", "r²SCAN can choose the wrong magnetic order, or give one to a crystal that really has none."], "caution": "The crystal's structure or ground state is in some doubt; see the notes after the results.", "structure": {"cell": {"a": 12.534, "b": 8.82, "c": 5.33, "beta": 112.41}, "sites": [["Fr", "4i", 0.3247, 0, 0.7117], ["Sb", "2a", 0, 0, 0], ["F", "4i", 0.0887, 0, 0.7827], ["F", "4i", 0.4403, 0, 0.3136], ["F", "8j", 0.0994, 0.1515, 0.2222]], "relaxed_in": "r²SCAN", "starting_structure": "a guess, made by putting other elements into another crystal's structure, with its cell estimated from like compounds, by learned potentials and a fit to DFT's volumes"}, "values": {"mean_charges_e": {"Fr": 0.97, "Sb": 3.4, "F": -0.67}, "charges_of_unlike_sites_e": {"F1": -0.72, "F2": -0.48, "F3": -0.74}, "mean_basin_volumes_Å3": {"Fr": 41.4, "Sb": 8.2, "F": 17.5}}, "ground_state": {"method": "r²SCAN", "program": "our DFT code", "energy_above_hull_meV_per_atom": 45, "magnetic_order": "ferromagnetic", "kind_of_order_is_decided_in_this_method": false}, "notes_on_the_results": {"notes": ["The basins leave out 15% of the cell, where the density is under 0.001 electrons per bohr³.", "The remaining notes are on the crystal's structure and ground state.", "The magnetic order is undecided, since the lowest states are too close to rank with confidence."]}, "run_times": {"this_property": ["Our DFT code, r²SCAN single point with Bader charges (11 atoms, 144 k-points, spin-polarised): 18 s on 16 vCPUs (Intel Xeon)."]}}